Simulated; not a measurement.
{"formula": "HfZr8", "space_group": "P6/mmm", "property": "Bader charges", "method": {"name": "r²SCAN, with Bader's analysis of the density", "program": "our DFT code", "known_error": "In our tests on over 100 crystals, our DFT code's and VASP's mean charges of an element differed by 0.01 e in the median, and by about 0.3 e at most, in perchlorates, where our DFT code's match a calculation with all the electrons."}, "notes": ["Sites are numbered by element in the order of the structure's list, and are given only where an element's atoms differ by 0.05 e or more.", "A Bader charge is not an oxidation state: in a salt it's usually smaller, and in an alloy it also counts how the atoms share the space.", "Our own script averages the atoms' charges, and gives any maximum of the density on a bond between two like atoms of a non-metal or metalloid to those atoms.", "Electrons between the atoms, as in an electride, count as an atom's unless the density has a maximum there.", "The values leave out spin–orbit coupling."], "values": {"mean_charges_e": {"Hf": 0.36, "Zr": -0.05}, "charges_of_unlike_sites_e": {"Zr1": 0.72, "Zr2": -0.3}, "mean_basin_volumes_Å3": {"Hf": 21.6, "Zr": 23.1}}, "structure": {"cell": {"a": 8.709, "c": 3.148}, "sites": [["Hf", "1a", 0, 0, 0], ["Zr", "2c", "1/3", "2/3", 0], ["Zr", "6k", 0.3318, 0, 0.5]], "relaxed_in": "r²SCAN", "starting_structure": "a guess, made by putting other elements into another crystal's structure, and relaxing or resizing it with learned potentials"}, "ground_state": {"method": "r²SCAN", "program": "our DFT code", "energy_above_hull_meV_per_atom": 0, "magnetic_order": "none"}, "run_times": {"this_property": ["Our DFT code, r²SCAN single point with Bader charges (9 atoms, 576 k-points): 31 s on 4 vCPUs (AMD EPYC)."]}}